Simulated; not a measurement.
{"series": "O replaced by 2 X (2.7 per nm²), on bare amorphous Al₂O₃", "what_changes": "the halogen X", "about": "These values are gathered from the members' own records, and the series may have further members that aren't given here. A pair of members is compared in the methods that have both. The methods disagree on it if two put it in opposite orders, each by more than any stated margin, and it's otherwise too close to tell if one is within that margin. Signs are counted likewise. A percentage is null where the mean size is within the margin. Agreement between methods doesn't show that they're right.", "quantities": [{"quantity": "the mean energy of O(surface) + 2 HX(g) → 2 X(surface) + H₂O(g), in eV", "methods_and_checks": ["r²SCAN+rVV10, on the lowest structures that a search on learned potentials and DFT's relaxations found. A mean or a change counts from the starting surface. RPBE, rev-vdW-DF2 and HSE06 are single points on the r²SCAN+rVV10 structures and lattice, and of those only rev-vdW-DF2 has dispersion. The cell keeps the untreated lattice, so a modified layer can be strained. Energies have no zero-point, thermal or spin–orbit terms, and none is a barrier. These values haven't been checked against measurements."], "members": [{"member": "F", "note": "Back bonds broken in the cell, besides those of the atoms that were exchanged: 4. Added atoms that lie beneath a neighbour: 1. Atoms other than H, N, O, S and halogens that lie over 1.2 Å from the starting places that they best match: 2 Al (up to 1.3 Å). New bonds among the surface's own atoms: 6 Al–O. Its own record lists a doubt.", "r²SCAN+rVV10": -2.56, "RPBE": -2.16, "rev-vdW-DF2": -2.37, "HSE06": -2.31}, {"member": "Cl", "note": "Back bonds broken in the cell, besides those of the atoms that were exchanged: 1. Added atoms that lie beneath a neighbour: 0. Atoms other than H, N, O, S and halogens that lie over 1.2 Å from the starting places that they best match: 1 Al (up to 1.8 Å). New bonds among the surface's own atoms: 3 Al–O.", "r²SCAN+rVV10": -1.55, "RPBE": -1.05, "rev-vdW-DF2": -1.4, "HSE06": -1.34}, {"member": "Br", "note": "Back bonds broken in the cell, besides those of the atoms that were exchanged: 1. Added atoms that lie beneath a neighbour: 0. Atoms other than H, N, O, S and halogens that lie over 1.2 Å from the starting places that they best match: 2 Al (up to 1.8 Å). New bonds among the surface's own atoms: 3 Al–O.", "r²SCAN+rVV10": -1.45, "RPBE": -0.86, "rev-vdW-DF2": -1.28, "HSE06": -1.2}], "agreement": {"margin": 0.03, "all methods": {"on_each_member's_sign": {"agree": 3, "disagree": 0}, "on_each_pair's_order": {"agree": 3, "disagree": 0}}, "RPBE against r²SCAN+rVV10": {"on_each_member's_sign": {"agree": 3, "disagree": 0}, "on_each_pair's_order": {"agree": 3, "disagree": 0}, "mean_difference": 0.497, "mean_absolute_difference_as_percent_of_the_mean_size": 26.8, "mean_absolute_difference_in_changes_between_members_as_percent_of_their_mean_size": 17.1}, "rev-vdW-DF2 against r²SCAN+rVV10": {"on_each_member's_sign": {"agree": 3, "disagree": 0}, "on_each_pair's_order": {"agree": 3, "disagree": 0}, "mean_difference": 0.17, "mean_absolute_difference_as_percent_of_the_mean_size": 9.2, "mean_absolute_difference_in_changes_between_members_as_percent_of_their_mean_size": 3.6}, "HSE06 against r²SCAN+rVV10": {"on_each_member's_sign": {"agree": 3, "disagree": 0}, "on_each_pair's_order": {"agree": 3, "disagree": 0}, "mean_difference": 0.237, "mean_absolute_difference_as_percent_of_the_mean_size": 12.8, "mean_absolute_difference_in_changes_between_members_as_percent_of_their_mean_size": 3.6}}}, {"quantity": "the rise of the vacuum level over the slab's inside, in eV", "methods_and_checks": ["r²SCAN+rVV10, on the lowest structures that a search on learned potentials and DFT's relaxations found. A mean or a change counts from the starting surface. RPBE, rev-vdW-DF2 and HSE06 are single points on the r²SCAN+rVV10 structures and lattice, and of those only rev-vdW-DF2 has dispersion. The cell keeps the untreated lattice, so a modified layer can be strained. Energies have no zero-point, thermal or spin–orbit terms, and none is a barrier. These values haven't been checked against measurements. A rebuilt layer's shift of levels depends on the structure that its search ended in, which all the methods share. In 76 such layers a second search moved it by a mean 22% (0.24 eV) in r²SCAN+rVV10, and by up to 2 eV, with a change of sign. It moved 78 plain overlayers' shifts by a mean 4%, and seven of those by 0.05 to 0.5 eV."], "members": [{"member": "F", "note": "Its own record lists a doubt.", "r²SCAN+rVV10": 1.25, "RPBE": 1.24, "rev-vdW-DF2": 1.21, "HSE06": 1.29}, {"member": "Cl", "r²SCAN+rVV10": 0.73, "RPBE": 0.75, "rev-vdW-DF2": 0.68, "HSE06": 0.75}, {"member": "Br", "r²SCAN+rVV10": 0.66, "RPBE": 0.65, "rev-vdW-DF2": 0.57, "HSE06": 0.67}], "agreement": {"margin": 0.03, "all methods": {"on_each_member's_sign": {"agree": 3, "disagree": 0}, "on_each_pair's_order": {"agree": 3, "disagree": 0}}, "RPBE against r²SCAN+rVV10": {"on_each_member's_sign": {"agree": 3, "disagree": 0}, "on_each_pair's_order": {"agree": 3, "disagree": 0}, "mean_difference": 0.0, "mean_absolute_difference_as_percent_of_the_mean_size": 1.5, "mean_absolute_difference_in_changes_between_members_as_percent_of_their_mean_size": 5.1}, "rev-vdW-DF2 against r²SCAN+rVV10": {"on_each_member's_sign": {"agree": 3, "disagree": 0}, "on_each_pair's_order": {"agree": 3, "disagree": 0}, "mean_difference": -0.06, "mean_absolute_difference_as_percent_of_the_mean_size": 6.8, "mean_absolute_difference_in_changes_between_members_as_percent_of_their_mean_size": 8.5}, "HSE06 against r²SCAN+rVV10": {"on_each_member's_sign": {"agree": 3, "disagree": 0}, "on_each_pair's_order": {"agree": 3, "disagree": 0}, "mean_difference": 0.0233, "mean_absolute_difference_as_percent_of_the_mean_size": 2.7, "mean_absolute_difference_in_changes_between_members_as_percent_of_their_mean_size": 5.1}}}, {"quantity": "the energy to take off AlX₃(g), in eV", "methods_and_checks": ["r²SCAN+rVV10. Each value is one local removal from the lowest structure that a search found, with ligands from within 5 Å. What stays behind was only relaxed, so a value is an upper bound, and can jump by several eV between members with the atom that was within reach and how well its hole heals. All the methods share those structures, so their agreement doesn't make such a jump a trend in etching. None has been checked against a measurement. RPBE, rev-vdW-DF2 and HSE06 are single points on the r²SCAN+rVV10 structures and lattice, and of those only rev-vdW-DF2 has dispersion. The cell keeps the untreated lattice, so a modified layer can be strained. Energies have no zero-point, thermal or spin–orbit terms, and none is a barrier."], "members": [{"member": "F", "note": "Bonds cut: 3 Al–O and 3 Al–F. It had 2 of its 3 ligands, and took 1 from other atoms. Its own record lists a doubt.", "r²SCAN+rVV10": 5.24, "RPBE": 3.52, "rev-vdW-DF2": 4.65, "HSE06": 4.45}, {"member": "Cl", "note": "Bonds cut: 2 Al–O and 2 Al–Cl. It had 2 of its 3 ligands, and took 1 from other atoms.", "r²SCAN+rVV10": 4.53, "RPBE": 2.82, "rev-vdW-DF2": 4.12, "HSE06": 3.75}, {"member": "Br", "note": "Bonds cut: 2 Al–O and 2 Al–Br. It had 2 of its 3 ligands, and took 1 from other atoms.", "r²SCAN+rVV10": 4.38, "RPBE": 2.49, "rev-vdW-DF2": 3.96, "HSE06": 3.5}], "agreement": {"margin": 0.03, "all methods": {"on_each_member's_sign": {"agree": 3, "disagree": 0}, "on_each_pair's_order": {"agree": 3, "disagree": 0}}, "RPBE against r²SCAN+rVV10": {"on_each_member's_sign": {"agree": 3, "disagree": 0}, "on_each_pair's_order": {"agree": 3, "disagree": 0}, "mean_difference": -1.77, "mean_absolute_difference_as_percent_of_the_mean_size": 37.6, "mean_absolute_difference_in_changes_between_members_as_percent_of_their_mean_size": 20.9}, "rev-vdW-DF2 against r²SCAN+rVV10": {"on_each_member's_sign": {"agree": 3, "disagree": 0}, "on_each_pair's_order": {"agree": 3, "disagree": 0}, "mean_difference": -0.473, "mean_absolute_difference_as_percent_of_the_mean_size": 10.0, "mean_absolute_difference_in_changes_between_members_as_percent_of_their_mean_size": 20.9}, "HSE06 against r²SCAN+rVV10": {"on_each_member's_sign": {"agree": 3, "disagree": 0}, "on_each_pair's_order": {"agree": 3, "disagree": 0}, "mean_difference": -0.817, "mean_absolute_difference_as_percent_of_the_mean_size": 17.3, "mean_absolute_difference_in_changes_between_members_as_percent_of_their_mean_size": 11.6}}}]}